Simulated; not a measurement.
{"formula": "ScZnAlGe2", "space_group": "P3m1", "property": "Bader charges", "method": {"name": "r²SCAN, with Bader's analysis of the density", "program": "our DFT code", "known_error": "In our tests on over 100 crystals, our DFT code's and VASP's mean charges of an element differed by 0.01 e in the median, and by about 0.3 e at most, in perchlorates, where our DFT code's match a calculation with all the electrons."}, "notes": ["Sites are numbered by element in the order of the structure's list, and are given only where an element's atoms differ by 0.05 e or more.", "A Bader charge is not an oxidation state: in a salt it's usually smaller, and in an alloy it also counts how the atoms share the space.", "Our own script averages the atoms' charges, and gives any maximum of the density on a bond between two like atoms of a non-metal or metalloid to those atoms.", "Electrons between the atoms, as in an electride, count as an atom's unless the density has a maximum there."], "values": {"mean_charges_e": {"Sc": 1.59, "Zn": 0.23, "Al": 1.82, "Ge": -1.82}, "charges_of_unlike_sites_e": {"Ge1": -2.17, "Ge2": -1.47}, "mean_basin_volumes_Å3": {"Sc": 11.9, "Zn": 15.6, "Al": 8.5, "Ge": 29.2}}, "structure": {"cell": {"a": 4.075, "c": 6.568}, "sites": [["Sc", "1a", 0, 0, 0], ["Zn", "1b", "1/3", "2/3", 0.3484], ["Al", "1c", "2/3", "1/3", 0.618], ["Ge", "1b", "1/3", "2/3", 0.7539], ["Ge", "1c", "2/3", "1/3", 0.2292]], "relaxed_in": "r²SCAN", "starting_structure": "a guess, made by putting other elements into another crystal's structure, and relaxing or resizing it with learned potentials"}, "ground_state": {"method": "r²SCAN", "program": "our DFT code", "energy_above_hull_meV_per_atom": 0, "magnetic_order": "none"}, "run_times": {"this_property": ["Our DFT code, r²SCAN single point with Bader charges (5 atoms, 1,125 k-points): 18 s on 4 vCPUs (AMD EPYC)."]}}